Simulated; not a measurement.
{"series": "Reactions of InCl3 in the gas: insertion at In–Cl", "what_changes": "the other molecule", "about": "These values are gathered from the members' own records, and the series may have further members that aren't given here. A pair of members is compared in the methods that have both. The methods disagree on it if two put it in opposite orders, each by more than any stated margin, and it's otherwise too close to tell if one is within that margin. Signs are counted likewise. A percentage is null where the mean size is within the margin. Agreement between methods doesn't show that they're right.", "quantities": [{"quantity": "the reaction's enthalpy at 298 K, in kJ/mol", "methods_and_checks": ["Single points in def2-TZVPD in PySCF, on ωB97X-D3(BJ) structures (or in a few cases ωB97X-V's) that the learned potential OrbMol-v2 proposed, with harmonic thermal terms. Each is one reaction of free molecules in the gas, which was listed by rule, and the pair may react faster in another way. Against measurements on small molecules, ωB97M-V missed three of our five marks. Its reaction enthalpies are off by 7 kJ/mol on average (8%) in 27 cases with no transition metal, which passed, and by 20 (24%) in 14 with one, which missed. Its 16 rates of abstraction are off threefold on average, which passed. Its 12 other rates are off twentyfold, and their changes between like cases by 106%, which missed. The worst are its only two of transition metals: Ti(NMe2)4 with NH3 is ten million times too slow, for no known reason, and Fe(CO)4 with H2, which changes spin, 20,000 times too fast. Its 20 activation energies are off by 7 kJ/mol (42%), which missed. In that order CCSD(T), which lacks that Ti case, is off by 6%, 16%, elevenfold, eightfold and 21%. Four more cases have no calculated rate. Nearly all the rates are of silanes and germanes, and none is of Mo, W, Ru, Rh or Ir, nor of an exchange between centres, a silylation, an addition to an oxo or a transfer of O."], "members": [{"member": "InCl3 + GeH2 → In(GeH2Cl)Cl2", "note": "Its own record has doubts.", "ωB97M-V": -178.3, "PW6B95-D3(BJ)": -185.3, "PBE0-D3(BJ)": -199.5, "r²SCAN-D4": -201.6}, {"member": "InCl3 + SiCl2 → In(SiCl3)Cl2", "note": "Its own record has doubts.", "ωB97M-V": -155.4, "PW6B95-D3(BJ)": -163.3, "PBE0-D3(BJ)": -178.1, "r²SCAN-D4": -179.2}, {"member": "InCl3 + SiF2 → In(SiClF2)Cl2", "note": "Its own record has doubts.", "ωB97M-V": -145.2, "PW6B95-D3(BJ)": -155.5, "PBE0-D3(BJ)": -170.2, "r²SCAN-D4": -177.1}, {"member": "InCl3 + SiH2 → In(SiH2Cl)Cl2", "note": "Its own record has doubts.", "ωB97M-V": -247.4, "PW6B95-D3(BJ)": -259.6, "PBE0-D3(BJ)": -271.3, "r²SCAN-D4": -275.7}, {"member": "InCl3 + SiHCl → In(SiHCl2)Cl2", "note": "Its own record has doubts.", "ωB97M-V": -206.5, "PW6B95-D3(BJ)": -216.2, "PBE0-D3(BJ)": -229.7, "r²SCAN-D4": -232.9}], "agreement": {"margin": 4.0, "all methods": {"on_each_member's_sign": {"agree": 5, "disagree": 0}, "on_each_pair's_order": {"agree": 9, "disagree": 0, "too_close_to_tell": 1}}, "PW6B95-D3(BJ) against ωB97M-V": {"on_each_member's_sign": {"agree": 5, "disagree": 0}, "on_each_pair's_order": {"agree": 10, "disagree": 0}, "mean_difference": -9.42, "mean_absolute_difference_as_percent_of_the_mean_size": 5.0, "mean_absolute_difference_in_changes_between_members_as_percent_of_their_mean_size": 5.0}, "PBE0-D3(BJ) against ωB97M-V": {"on_each_member's_sign": {"agree": 5, "disagree": 0}, "on_each_pair's_order": {"agree": 10, "disagree": 0}, "mean_difference": -23.2, "mean_absolute_difference_as_percent_of_the_mean_size": 12.4, "mean_absolute_difference_in_changes_between_members_as_percent_of_their_mean_size": 3.4}, "r²SCAN-D4 against ωB97M-V": {"on_each_member's_sign": {"agree": 5, "disagree": 0}, "on_each_pair's_order": {"agree": 9, "disagree": 0, "too_close_to_tell": 1}, "mean_difference": -26.7, "mean_absolute_difference_as_percent_of_the_mean_size": 14.3, "mean_absolute_difference_in_changes_between_members_as_percent_of_their_mean_size": 8.5}}}]}